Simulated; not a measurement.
{"material": "Fm-3m LaMg₃(100) on R-3m Bi₂Te₂S(0001)", "family": "metals on semiconductors and insulators", "design": {"substrate": "Bi2Te2S", "film": "LaMg3", "fit": 1}, "method": "One abrupt interface between two stoichiometric slabs in vacuum, at 0 K, with the film strained to the substrate. Indices are on the axes of each space group's standard setting. Each crystal was relaxed beforehand in r²SCAN+rVV10 in VASP. The learned potential PET-MAD ranked its faces and endings, and with D3 chose the arrangement, and but for magnetic metals and some other magnets set the film's thinning and inner displacements and each slab's far face, which DFT holds as they are. r²SCAN+rVV10 in our DFT code (PAW, 480 eV, dipole correction) relaxed up to 6 Å on each side of the interface, and the same atoms of each slab alone, for up to three pairs of endings. The values are those of the pair with the highest work of separation less the cost of its two cuts, which is the potential's. Band edges are those of the unstrained bulk crystals in HSE06, plus any spin–orbit shift, lined up by the atoms' potentials in each slab's middle, and followed to the interface along any field there. The spin–orbit shifts of Bi₂Te₂S are HSE06's own, on that build. They're how far the whole zone's edges move, against the mean potential, when the coupling is turned on.", "check_against_measurements": {"summary": "The barriers were compared with published measurements on 249 pairs, whatever face was measured and with a pair's two barriers related by its measured gap, and were 0.45 eV off for electrons and 0.53 for holes (root mean square), with the largest misses on wide gaps. Their differences between two substrates under one metal beat predicting none, though for electrons only narrowly without the gaps of over 5 eV, but those between two metals on one substrate didn't: they were 0.44 eV off against 0.38, though 70% of those measured at 0.2 eV or more had the right sign. The works were compared with those of 62 pairs, mostly from liquid drops on ceramics or glass and then raised by 28% (the median by which the solid metals' calculated surface energies exceed their liquids' measured surface tensions), and were 0.76 J/m² too high on average, most of all on nitrides, SiC and diamond, and their differences were worse than predicting none (1.04 against 0.54 J/m²). The dipole is unchecked. Where two metals' barriers were calculated to differ by 0.65 eV or more, the measured difference was typically a third of that, so a ranking of metals is the calculation's, and may not hold in real contacts. The 25 electron barriers that were calculated at 0.6 eV or less, with 1.5 eV or more for holes, were 0.5 eV too low on average. About a fifth of the library was added after this comparison: most of its magnets, ordered alloys and semimetals, every crystal of over 24 atoms, and those with Pr, Nd or a noble gas. Eleven electron barriers with those metals, seven of them Cr's, were then 0.77 eV off, or 0.43 without Cr on BN, which was 2.2 eV too low. Three more were stopped unfinished.", "properties": {"electron barrier": {"bar": "missed, with an error in a change of substrate of 0.63 eV, against a bar of 0.40 and 1.31 for predicting no change", "least_change_taken_as_resolved": "0.65 eV"}, "hole barrier": {"bar": "missed, with an error in a change of substrate of 0.80 eV, against a bar of 0.40 and 1.71 for predicting no change", "least_change_taken_as_resolved": "0.8 eV"}}, "failed": {"a barrier's change between two metals on one substrate": "an error of 0.44 eV, against a bar of 0.40 and 0.38 for predicting no change", "work of separation": "an error in a change of 1.04 J/m², against a bar of 0.45 and 0.54 for predicting no change"}}, "known_limit": "Against measurements of liquid metals on crystals with a gap, this method's works of separation did worse than predicting no change. They are those of ideal, clean faces, and can be many times the measured ones, above all on diamond, SiC and nitrides. Our DFT code often warns that a k-mesh, which is shifted off Γ, lacks the crystal's symmetry. For 107 bulk crystals with that warning, the HSE06 gaps were within 0.1 eV of VASP's. Its effect on the slabs is untested.", "warnings": ["Nothing tests how far the two crystals would react in time, or whether this interface could be grown. Other faces, endings or oxygen contents can give very different values."], "caution": "Some of these results are doubtful; see the notes after them.", "substrate": {"formula": "Bi2Te2S", "space_group": "R-3m", "lattice_lengths_A": [4.259, 4.259, 30.581], "face": "(0001)", "cells_in_the_ending": 1, "outer_planes_before_relaxing": "Te, Bi at 1.8 Å", "on_the_relaxed_bare_face": "each element's outermost atom lies at a depth of 0.0 Å for Te, 1.8 Å for Bi and 3.5 Å for S", "hse06_gap_eV": 0.14, "r2scan_rvv10_gap_without_spin_orbit_coupling_eV": 0.61, "spin_orbit_coupling_included": true, "bare_ionisation_energy_eV": 5.33, "bare_electron_affinity_eV": 5.19}, "film": {"formula": "LaMg3", "space_group": "Fm-3m", "lattice_lengths_A": [7.47, 7.47, 7.47], "face": "(100)", "cells_in_the_ending": 1, "outer_planes_before_relaxing": "LaMg, Mg₂ at 1.9 Å", "on_the_relaxed_bare_face": "each element's outermost atom lies at a depth of 0.0 Å for La and 0.3 Å for Mg", "note": "The lattice lengths are the unstrained crystal's, and the bare levels the strained film's.", "bare_work_function_eV": 3.18}, "fit": "3 cells of LaMg₃(100) on 5 of Bi₂Te₂S(0001), with [001] along [10-10], in 78.6 Å² and 123 atoms; the film is strained by −1.2% and −5.0% in the plane and +3.6% along its normal", "values": {"electron_barrier_eV": null, "hole_barrier_eV": null, "work_of_separation_J_per_m2": 1.76, "shortest_distance_across_A": 2.75, "interface_dipole_eV": null}, "standard_errors": {"electron_barrier_eV": null, "hole_barrier_eV": null, "interface_dipole_eV": null}, "definitions": {"electron_barrier_eV": "The substrate's conduction edge less the Fermi level.", "hole_barrier_eV": "The Fermi level less the substrate's valence edge.", "work_of_separation_J_per_m2": "The energy to part the interface into two relaxed slabs, with the film still strained.", "shortest_distance_across_A": "The shortest distance between an atom of the substrate and one of the film.", "interface_dipole_eV": "How far joining raises the film's levels against the substrate's, from where a common vacuum level puts them.", "standard_errors": "Rough allowances for tied endings, a field in a slab, charge in r²SCAN's bands or a semimetal's gap on the k-mesh. They aren't statistical, and leave out the method's own error."}, "search": ["the learned potential PET-MAD, with D3's dispersion, relaxed 32 placings of 2 pairs of endings, and has a work of separation of 1.95 J/m² for this one", "Bi₂Te₂S ends, before relaxing and in one cell of its face, in Te, Bi at 1.8 Å", "LaMg₃ ends, before relaxing and in one cell of its face, in LaMg, Mg₂ at 1.9 Å"], "other_endings": null, "bonding": "shortest distance across 2.75 Å (Mg–Te, the film's atom first); contacts within 1.17 times their covalent radii and 0.7 Å of both atoms' shortest: Mg–Te 10.2 per nm² at 2.75–3.05 Å, La–Te 14.0 per nm² at 3.09–3.42 Å, La–Bi 5.1 per nm² at 3.32–3.74 Å", "structure": {"cell_A": [[0.0, 7.377, 0.0], [-10.648, -3.689, 0.0], [0.0, 0.0, 57.6]], "symbols": "Te Bi S Bi Te Te Bi S Bi Te Te Bi S Bi Te Te Bi S Bi Te Te Bi S Bi Te Te Bi S Bi Te Te Bi S Bi Te Te Bi S Bi Te Te Bi S Bi Te Te Bi S Bi Te Te Bi S Bi Te Te Bi S Bi Te Te Bi S Bi Te Te Bi S Bi Te Te Bi S Bi Te Mg Mg La Mg Mg Mg La Mg Mg Mg La Mg Mg Mg La Mg Mg Mg La Mg Mg Mg La Mg Mg Mg La Mg Mg Mg La Mg Mg Mg La Mg Mg Mg La Mg Mg Mg La Mg Mg Mg La Mg", "substrate_atoms": 75, "positions_from_the_learned_potential_A": [[-6.38, 3.69, 6.87], [-6.38, 1.24, 8.64], [-8.51, 2.46, 10.39], [-6.39, 3.69, 12.11], [-6.39, 1.23, 13.89], [-8.52, 2.46, 17.07], [-8.52, 0.0, 18.84], [-6.39, 1.23, 20.57], [-8.52, 2.46, 22.3], [-8.52, 0.0, 24.08], [-6.39, 1.23, 27.26], [-8.52, 2.46, 29.04], [-8.75, 0.15, 30.96], [-5.89, 2.03, 33.21], [-9.1, 2.67, 34.74], [-2.12, 3.69, 6.87], [-2.12, 1.24, 8.64], [-4.25, 2.46, 10.39], [-2.13, 3.69, 12.11], [-2.13, 1.23, 13.89], [-4.26, 2.46, 17.07], [-4.26, 0.0, 18.84], [-2.13, 1.23, 20.57], [-4.26, 2.46, 22.3], [-4.26, 0.0, 24.08], [-2.13, 1.23, 27.26], [-4.26, 2.46, 29.04], [-4.14, 0.14, 30.59], [-2.73, 1.45, 32.44], [-5.68, 1.59, 36.44], [-4.25, 0.0, 6.87], [-4.25, 4.92, 8.64], [-6.38, -1.23, 10.39], [-4.26, -0.0, 12.11], [-4.26, 4.92, 13.89], [-6.39, -1.23, 17.07], [-6.39, 3.69, 18.84], [-4.26, 4.92, 20.57], [-6.39, -1.23, 22.3], [-6.39, 3.69, 24.08], [-4.26, 4.92, 27.26], [-6.39, -1.23, 29.04], [-6.35, 3.37, 30.83], [-4.84, 5.05, 32.3], [-6.24, 5.14, 36.0], [-8.51, 0.0, 6.87], [-8.51, -2.45, 8.64], [-10.64, -1.23, 10.39], [-8.52, -0.0, 12.11], [-8.52, -2.46, 13.89], [-0.0, 2.46, 17.07], [-10.65, -3.69, 18.84], [-8.52, -2.46, 20.57], [-0.0, 2.46, 22.3], [-10.65, -3.69, 24.08], [-8.52, -2.46, 27.26], [-10.65, -1.23, 29.04], [-0.02, 7.18, 30.79], [-7.33, -0.89, 33.2], [-0.54, 2.5, 34.92], [-10.64, -3.69, 6.87], [-10.64, 1.24, 8.64], [-2.12, 6.15, 10.39], [-0.0, 7.38, 12.11], [-10.65, 1.23, 13.89], [-2.13, 6.15, 17.07], [-2.13, 3.69, 18.84], [-0.0, 4.92, 20.57], [-2.13, 6.15, 22.3], [-2.13, 3.69, 24.08], [-0.0, 4.92, 27.26], [-2.13, 6.15, 29.04], [-2.09, 3.72, 30.81], [-0.07, 5.06, 32.27], [-2.73, -0.9, 34.51], [-2.68, 1.4, 50.73], [-9.77, -2.28, 50.73], [-0.9, 3.25, 48.68], [-0.9, 6.93, 48.67], [-9.78, -2.29, 46.76], [-2.67, 1.4, 46.76], [-0.91, 6.93, 44.87], [-0.91, 3.24, 44.87], [-2.68, 1.4, 42.94], [-9.78, -2.29, 42.94], [-0.96, 3.21, 40.96], [-0.9, 6.95, 40.93], [-9.55, -2.08, 39.07], [-2.99, 1.58, 38.91], [-0.71, -0.24, 36.86], [-0.94, 3.32, 37.58], [-9.78, 1.4, 50.73], [-6.22, 1.41, 50.73], [-8.0, 3.25, 48.68], [-8.0, -0.44, 48.67], [-6.23, 1.4, 46.76], [-9.77, 1.4, 46.76], [-8.0, -0.44, 44.87], [-8.0, 3.24, 44.87], [-9.78, 1.4, 42.94], [-6.23, 1.4, 42.94], [-8.02, 3.28, 41.05], [-7.99, -0.44, 41.17], [-6.32, 1.27, 39.19], [-9.67, 1.35, 39.13], [-8.46, -0.06, 36.24], [-7.95, 3.28, 37.4], [-6.23, 5.09, 50.73], [-2.68, 5.1, 50.73], [-4.45, -0.44, 48.68], [-4.45, 3.24, 48.67], [-2.68, 5.09, 46.76], [-6.22, 5.09, 46.76], [-4.45, 3.24, 44.87], [-4.45, -0.44, 44.87], [-6.23, 5.09, 42.94], [-2.68, 5.09, 42.94], [-4.41, -0.46, 41.09], [-4.51, 3.24, 41.09], [-2.83, 5.0, 39.01], [-6.22, 5.21, 39.04], [-3.58, 3.51, 35.19], [-4.2, -0.65, 37.14]], "relaxed_positions_A": [[-6.38, 3.69, 6.87], [-6.38, 1.24, 8.64], [-8.51, 2.46, 10.39], [-6.39, 3.69, 12.11], [-6.39, 1.23, 13.89], [-8.52, 2.46, 17.07], [-8.52, 0.0, 18.84], [-6.39, 1.23, 20.57], [-8.52, 2.46, 22.3], [-8.52, 0.0, 24.08], [-6.39, 1.23, 27.26], [-8.52, 2.46, 29.04], [-8.69, 0.12, 30.99], [-5.9, 1.93, 33.14], [-9.1, 2.71, 34.7], [-2.12, 3.69, 6.87], [-2.12, 1.24, 8.64], [-4.25, 2.46, 10.39], [-2.13, 3.69, 12.11], [-2.13, 1.23, 13.89], [-4.26, 2.46, 17.07], [-4.26, 0.0, 18.84], [-2.13, 1.23, 20.57], [-4.26, 2.46, 22.3], [-4.26, 0.0, 24.08], [-2.13, 1.23, 27.26], [-4.26, 2.46, 29.04], [-4.13, 0.14, 30.56], [-2.73, 1.42, 32.42], [-5.71, 1.51, 36.28], [-4.25, 0.0, 6.87], [-4.25, 4.92, 8.64], [-6.38, -1.23, 10.39], [-4.26, 0.0, 12.11], [-4.26, 4.92, 13.89], [-6.39, -1.23, 17.07], [-6.39, 3.69, 18.84], [-4.26, 4.92, 20.57], [-6.39, -1.23, 22.3], [-6.39, 3.69, 24.08], [-4.26, 4.92, 27.26], [-6.39, -1.23, 29.04], [-6.34, 3.39, 30.76], [-4.81, 5.0, 32.32], [-6.26, 5.17, 36.05], [-8.51, 0.0, 6.87], [-8.51, -2.45, 8.64], [-10.64, -1.23, 10.39], [-8.52, 0.0, 12.11], [-8.52, -2.46, 13.89], [0.0, 2.46, 17.07], [-10.65, -3.69, 18.84], [-8.52, -2.46, 20.57], [0.0, 2.46, 22.3], [-10.65, -3.69, 24.08], [-8.52, -2.46, 27.26], [-10.65, -1.23, 29.04], [-0.04, 7.17, 30.82], [-7.38, -1.0, 33.18], [-0.64, 2.48, 34.9], [-10.64, -3.69, 6.87], [-10.64, 1.24, 8.64], [-2.12, 6.15, 10.39], [0.0, 7.38, 12.11], [-10.65, 1.23, 13.89], [-2.13, 6.15, 17.07], [-2.13, 3.69, 18.84], [0.0, 4.92, 20.57], [-2.13, 6.15, 22.3], [-2.13, 3.69, 24.08], [0.0, 4.92, 27.26], [-2.13, 6.15, 29.04], [-2.08, 3.71, 30.8], [-0.09, 5.07, 32.35], [-2.59, -0.99, 34.28], [-2.69, 1.4, 50.8], [-9.78, -2.28, 50.81], [-0.91, 3.26, 48.75], [-0.91, 6.94, 48.75], [-9.79, -2.28, 46.83], [-2.68, 1.41, 46.84], [-0.91, 6.94, 44.95], [-0.91, 3.25, 44.95], [-2.69, 1.4, 43.01], [-9.79, -2.28, 43.01], [-0.94, 3.23, 41.04], [-0.91, 6.95, 40.96], [-9.55, -2.1, 39.08], [-2.97, 1.57, 39.0], [-0.77, -0.33, 36.85], [-0.96, 3.28, 37.6], [-9.79, 1.4, 50.8], [-6.23, 1.41, 50.81], [-8.01, 3.26, 48.75], [-8.01, -0.44, 48.75], [-6.24, 1.41, 46.83], [-9.78, 1.41, 46.84], [-8.01, -0.44, 44.95], [-8.01, 3.25, 44.95], [-9.79, 1.4, 43.01], [-6.24, 1.4, 43.01], [-8.03, 3.26, 41.08], [-8.0, -0.43, 41.19], [-6.25, 1.29, 39.14], [-9.65, 1.33, 39.1], [-8.53, -0.06, 36.15], [-7.93, 3.27, 37.4], [-6.24, 5.09, 50.8], [-2.68, 5.1, 50.81], [-4.46, -0.43, 48.75], [-4.46, 3.25, 48.75], [-2.69, 5.1, 46.83], [-6.23, 5.1, 46.84], [-4.46, 3.25, 44.95], [-4.46, -0.44, 44.95], [-6.24, 5.09, 43.01], [-2.69, 5.09, 43.01], [-4.41, -0.44, 41.13], [-4.51, 3.25, 41.13], [-2.87, 4.96, 39.01], [-6.26, 5.21, 39.08], [-3.63, 3.59, 35.34], [-4.28, -0.6, 37.31]], "largest_force_eV_per_A": 0.064}, "notes_on_the_results": {"warnings": ["Spin–orbit coupling may close or invert Bi₂Te₂S's gap, so its edges may be out by a few tenths of an eV.", "The Fermi level has reached r²SCAN's own conduction band, whose carriers hold it back, so the barriers are less sure. The edges are read just behind the relaxed atoms.", "The joined cell has rearranged, moving an atom of Te in Bi₂Te₂S by 2.7 Å and an atom of La in LaMg₃ by 2.1 Å, and another search could end elsewhere.", "The crystals have begun to react or mix, and the values include that. These atoms have lost at least half of their shortest bonds to their own crystal, and are bonded to the other: 2 Te of Bi₂Te₂S (from Bi to Mg), 1 Bi of Bi₂Te₂S (from S to La) and 1 La of LaMg₃ (from Mg to Te).", "The comparison with measurements had no search of the whole zone, and took every spin–orbit shift from r²SCAN, so it doesn't test how the edges of Bi₂Te₂S are found here."], "why_null": "Values of electron_barrier_eV, hole_barrier_eV, interface_dipole_eV and other_endings that aren't known to be sound are left out."}, "run_times": ["structure search with the learned potential PET-MAD and D3 (123 atoms): 194 s on 16 vCPUs (Intel Xeon).", "r²SCAN+rVV10 potentials and edges of a bulk crystal in our DFT code (5 atoms): 14 s on 16 vCPUs (AMD EPYC).", "HSE06 band edges of a bulk crystal in our DFT code (5 atoms): 16 s on 16 vCPUs (AMD EPYC).", "r²SCAN+rVV10 relaxation of a slab in our DFT code, 5 runs (48 to 123 atoms): 25 to 556 s each on 16 vCPUs (AMD EPYC).", "r²SCAN+rVV10 single point of a slab in our DFT code, 2 runs (123 atoms): 242 to 314 s each on 60 vCPUs (AMD EPYC).", "r²SCAN+rVV10 single point of a slab in our DFT code, 3 runs (48 to 75 atoms): 56 to 138 s each on 16 vCPUs (AMD EPYC).", "HSE06 band edges of Bi₂Te₂S, at listed points and over the zone, in our DFT code (5 atoms): 21 s on 16 vCPUs (Intel Xeon).", "HSE06 band edges of Bi₂Te₂S over the zone, without and with spin–orbit coupling, each started from r²SCAN, in our DFT code (5 atoms): 418 s on 16 vCPUs (Intel Xeon)."]}